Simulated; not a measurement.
{"formula": "BaAgSn2", "space_group": "Cmcm", "property": "plasma frequency and Fermi velocity", "method": {"name": "r²SCAN", "program": "The DFT code and BoltzTraP2 26.3.1", "known_error": "In our tests on 28 metals, its plasma frequencies missed the measured ones by 13% in the median and were mostly too high, most of all in the magnets Fe and FeSn, at 1.7 and 2.6 times the measured."}, "notes": ["BoltzTraP2 interpolated the bands from 6940 irreducible k-points. The sums over the Fermi surface are at 300 K, without spin–orbit coupling. The plasma frequency is Drude's, unscreened. All electrons are taken to have one mean free path λ, which isn't calculated. Correlations that make electrons heavier are left out."], "structure": {"cell": {"a": 4.931, "b": 20.553, "c": 4.714}, "sites": [["Ba", "4c", 0, 0.1071, 0.25], ["Ag", "4c", 0, 0.3263, 0.25], ["Sn", "4c", 0, 0.4607, 0.25], ["Sn", "4c", 0, 0.7515, 0.25]], "relaxed_in": "r²SCAN", "starting_structure": "a guess, made by putting other elements into another crystal's structure, and relaxing or resizing it with learned potentials"}, "values": {"plasma_frequency_eV": 4.09, "rms_fermi_velocity_1e5_m_per_s": 7.07, "resistivity_times_mean_free_path_1e-16_ohm_m2": 22.6, "lowest_plasma_frequency_eV": 1.77, "highest_plasma_frequency_eV": 4.92, "resistivity_times_mean_free_path_along_best_axis_1e-16_ohm_m2": 16.0, "resistivity_times_mean_free_path_along_worst_axis_1e-16_ohm_m2": 85.5}, "ground_state": {"method": "r²SCAN", "program": "dft", "energy_above_hull_meV_per_atom": 3, "magnetic_order": "none"}, "notes_on_the_results": {"notes": ["The plasma frequency is 4.92 eV along c, 4.77 along a and 1.77 along b, with a root mean square of 4.09. On their own k-mesh, these sums have 0.38 states per eV and atom at the Fermi level.", "The resistivity times λ is 16.0 × 10⁻¹⁶ Ω m² along c, 17.1 along a and 85.5 along b, with a harmonic mean of 22.6."]}, "run_times": {"this_property": ["r²SCAN single point with band energies (8 atoms, 196 k-points, bands at 65 k-points): 22 s on 4 vCPUs (Intel Xeon).", "r²SCAN single point with band energies, 14 runs (8 atoms, 196 k-points): from 13 s (bands at 162 k-points) to 55 s (bands at 1,735 k-points) on 16 vCPUs (AMD EPYC), summing to 8.0 min.", "BoltzTraP2, band interpolation and Boltzmann transport, 5 runs (8 atoms): from 4 s (6 bands, 65 irreducible k-points) to 62 s (6 bands, 2,760 irreducible k-points) on 4 vCPUs (AMD EPYC), summing to 90 s.", "BoltzTraP2, band interpolation and Boltzmann transport (8 atoms, 6 bands, 6,940 irreducible k-points): 2.5 min on 32 vCPUs (AMD EPYC).", "Together these used 3.6 vCPU-hours."]}}